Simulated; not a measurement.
{"reaction": "In(CH3)3 + SiHCl3 → In(SiCl3)(CH3)2 + CH4", "what": "Silylation in the gas: the SiCl3 of SiHCl3 takes the place of CH3 on In, and that leaves with its H.", "about": "One reaction of two uncharged molecules in the gas. The first is a precursor for atomic layer or chemical vapour deposition, a fragment of one or the product of its earlier exchanges, and the other a co-reactant, etchant, by-product or radical that it may meet. Such reactions run where doses overlap, and are only analogues of those on a surface. The reaction was listed by rule, so the same pair may react faster in another way, and its molecules may never have been made. Each is taken as a monomer, though some, such as BH3 and many of Al's, dimerise. Formulas show which atoms are joined, and no multiple bonds.", "method": {"program": "PySCF 2.15.1, in Gaussian basis sets with density fitting. Elements beyond Kr have scalar-relativistic core potentials, and lighter ones no relativity.", "search": "The learned potential OrbMol-v2 searched each molecule's shapes, conformers and spins. It sought the path from random guesses with the bonds half made, and by drawing the free molecules together, and followed each saddle down on both sides. Isomers of one complex are taken to interconvert freely.", "structures": "The lowest few forms of each molecule and the lowest path's saddles were relaxed in ωB97X-D3(BJ), in def2-TZVP with def2-SVP on C and H. So were that path's intermediates, and the reactants' complex and the deepest one where the potential binds them by over 34 kJ/mol, in one whole spin. That functional also gave the harmonic vibrations (by finite differences), the dipoles, the Mayer bond orders and the Hirshfeld charges, whose free atoms are spherical, spin-restricted Hartree–Fock ones.", "energies": "Single points on those structures in def2-TZVPD, with no counterpoise correction. ωB97M-V is the main method, and each molecule has the spin that is lowest in it. Open shells are unrestricted, and so is a singlet saddle, pair's complex or molecule with a partly filled d shell, where ωB97X-D3(BJ) finds that lower. Those states were tested for stability only in that functional, from which the others start. The d⁰ molecules of Cr, Ru and Os were tested too, unless a doubt says otherwise, but are taken as open shells only where all four functionals prefer that by 8 kJ/mol or more, since exact exchange favours it. Other singlet molecules are restricted and untested. r²SCAN has no exact exchange, and usually puts barriers too low. Spin–orbit coupling is left out, but for the levels of free O, OH and halogen atoms, which are from separate first-order PBE0 runs in our DFT code.", "CCSD(T)": "On restricted Hartree–Fock orbitals with a frozen core, in def2-TZVPP, plus MP2's change on going to def2-QZVPP. It isn't extrapolated to a complete basis. Transition metals' outer s and p shells, and the d shells of Ga to Br and In to I, are correlated in these valence bases with no counterpoise correction, which overbinds their saddles and complexes (by up to 26 kJ/mol, or 39%, in a few tests in MP2).", "thermal_terms": "Ideal gases at 1 bar, of rigid rotors with unscaled harmonic vibrations, each in one conformer. The entropy of modes under about 100 cm⁻¹ is damped by Grimme's formula. All the methods share these terms.", "rates": "Transition-state theory from the free reactants over each saddle, with Eckart's tunnelling. That is in series with their meeting, as hard spheres 5 Å across, and with the products' parting, by detailed balance with such a meeting (or for a single product, with its falling apart at kT/h). They're forward rates, in the limit of high pressure, with any complex in a steady state. An error of 10 kJ/mol changes one eightfold at 300 °C. The shared entropies' error can be tenfold too, and isn't in the spread."}, "known_errors": ["Against measurements on small molecules, ωB97M-V missed three of our five marks. Its reaction enthalpies are off by 7 kJ/mol on average (8%) in 27 cases with no transition metal, which passed, and by 20 (24%) in 14 with one, which missed. Its 16 rates of abstraction are off threefold on average, which passed. Its 12 other rates are off twentyfold, and their changes between like cases by 106%, which missed. The worst are its only two of transition metals: Ti(NMe2)4 with NH3 is ten million times too slow, for no known reason, and Fe(CO)4 with H2, which changes spin, 20,000 times too fast. Its 20 activation energies are off by 7 kJ/mol (42%), which missed. In that order CCSD(T), which lacks that Ti case, is off by 6%, 16%, elevenfold, eightfold and 21%. Four more cases have no calculated rate. Nearly all the rates are of silanes and germanes, and none is of Mo, W, Ru, Rh or Ir, nor of an exchange between centres, a silylation, an addition to an oxo or a transfer of O.", "In 47 random cases with a rate, most of them small, a separate search from other random starts gave one over ten times higher in 1 (2%), by 300,000 times, and over ten times lower in 2.", "DFT refines only the potential's lowest saddle for a stage, unless that fails. "], "molecules": {"In(CH3)3": {"spin": "singlet", "reacting_bonds": ["In–C 2.15 Å, order 1.03"], "charges_e": ["In +0.60"], "dipole_D": 0.01, "symmetry_number": 6}, "SiHCl3": {"spin": "singlet", "reacting_bonds": ["H–Si 1.47 Å, order 0.94"], "dipole_D": 0.83, "symmetry_number": 3}, "In(SiCl3)(CH3)2": {"spin": "singlet", "reacting_bonds": ["In–Si 2.55 Å, order 0.86"], "charges_e": ["In +0.52"], "dipole_D": 3.36, "symmetry_number": 2}, "CH4": {"spin": "singlet", "reacting_bonds": ["H–C 1.10 Å, order 1.00"], "dipole_D": 0.0, "symmetry_number": 12}}, "reaction_enthalpy_at_298_K_kJ_mol": {"ωB97M-V": -57.9, "PW6B95-D3(BJ)": -67.2, "PBE0-D3(BJ)": -68.5, "r²SCAN-D4": -63.2, "CCSD(T)": -54.9, "range": "13.6 kJ/mol, 22% of their mean size", "signs": "agree"}, "of_which_zero_point_kJ_mol": 4.7, "reaction_entropy_at_298_K_J_mol_K": -30.2, "ωB97M-V_reaction_free_energy_at_1_bar_kJ_mol": {"100 °C": -45.9, "200 °C": -41.8, "300 °C": -37.5, "400 °C": -32.9}, "paths": [{"whole_spin": "singlet", "tries": 128, "path": "The lowest found. A lower one may exist.", "stages": [{"imaginary_mode_cm-1": "1446i", "enthalpy_over_the_free_reactants_at_298_K_kJ_mol": {"ωB97M-V": 136.0, "PW6B95-D3(BJ)": 123.5, "PBE0-D3(BJ)": 109.0, "r²SCAN-D4": 106.8, "CCSD(T)": 131.3, "range": "29.2 kJ/mol, 24% of their mean size", "signs": "agree"}, "of_which_zero_point_kJ_mol": -1.9, "entropy_at_298_K_J_mol_K": -160.9, "parting": ["In–C 2.37 Å, order 0.57", "H–Si 1.81 Å, order 0.47"], "forming": ["In–Si 2.89 Å, order 0.28", "H–C 1.54 Å, order 0.35"], "other_bonds_between_the_two": ["In–H 1.91 Å, order 0.16"], "charge_on_the_first_reactants_atoms_e": 0.14, "structure_Å": "In 0.00 0.00 0.00; C -1.73 -1.02 0.66; H -2.63 -0.39 0.55; H -1.88 -1.95 0.09; H -1.61 -1.28 1.72; C 0.53 1.54 1.72; H 0.20 1.34 2.75; H -0.16 2.29 1.30; H 1.53 2.01 1.74; C 1.24 0.51 -1.64; H 1.29 -0.32 -2.36; H 0.85 1.40 -2.16; H 2.25 0.73 -1.27; Cl 3.94 -1.01 1.59; Si 1.94 -1.48 1.55; H 1.12 0.13 1.54; Cl 1.75 -3.04 0.20; Cl 1.46 -2.28 3.39"}]}], "rates": {"°C": [100, 200, 300, 400], "log10_rate_constant_cm3_per_molecule_and_s": {"ωB97M-V": [-33.2, -29.5, -27.0, -25.2], "PW6B95-D3(BJ)": [-31.5, -28.2, -25.9, -24.2], "PBE0-D3(BJ)": [-29.5, -26.6, -24.6, -23.1], "r²SCAN-D4": [-29.2, -26.3, -24.3, -22.9], "CCSD(T)": [-32.6, -29.0, -26.6, -24.8], "range": [4.0, 3.2, 2.7, 2.3]}, "ωB97M-V_log10_chance_per_collision": [-23.7, -20.0, -17.5, -15.7], "ωB97M-V_limited_at_300_°C_by": "a saddle", "ωB97M-V_tunnelling_factor_at_the_highest_saddle": [5.8, 2.6, 1.9, 1.5]}, "run_times": ["search over shapes, conformers and spins, with the learned potential OrbMol-v2, 4 runs (5 to 13 atoms): 9 to 20 s each on 4 vCPUs (AMD EPYC, Intel Xeon).", "ωB97X-D3(BJ) relaxations and vibrations, and single points in four functionals, in PySCF, 2 runs (5 to 13 atoms): 15 to 356 s each on 4 vCPUs (AMD EPYC).", "ωB97X-D3(BJ) relaxations and vibrations, and single points in four functionals, in PySCF, 2 runs (5 to 13 atoms): 83 to 600 s each on 8 vCPUs (AMD EPYC, Intel Xeon).", "search for a reaction's path, with the learned potential OrbMol-v2, 2 runs (18 atoms): 544 to 591 s each on 16 vCPUs (AMD EPYC).", "ωB97X-D3(BJ) saddle search and vibrations, and single points in four functionals, in PySCF (18 atoms): 1,514 s on 8 vCPUs (Intel Xeon).", "CCSD(T) in a triple-zeta basis, and MP2 in that and a quadruple-zeta one, in PySCF (18 atoms): 3,418 s on 32 vCPUs (AMD EPYC).", "CCSD(T) in a triple-zeta basis, and MP2 in that and a quadruple-zeta one, in PySCF (13 atoms): 517 s on 8 vCPUs (AMD EPYC).", "CCSD(T) in a triple-zeta basis, and MP2 in that and a quadruple-zeta one, in PySCF, 2 runs (5 atoms): 7 to 143 s each on 4 vCPUs (AMD EPYC).", "CCSD(T) in a triple-zeta basis, and MP2 in that and a quadruple-zeta one, in PySCF (13 atoms): 3,048 s on 16 vCPUs (AMD EPYC)."]}